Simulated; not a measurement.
{"formula": "TaPdSe5", "space_group": "Cmcm", "property": "Bader charges", "method": {"name": "r²SCAN+rVV10, with Bader's analysis of the density", "program": "our DFT code", "known_error": "In our tests on over 100 crystals, our DFT code's and VASP's mean charges of an element differed by 0.01 e in the median, and by about 0.3 e at most, in perchlorates, where our DFT code's match a calculation with all the electrons."}, "notes": ["Sites are numbered by element in the order of the structure's list, and are given only where an element's atoms differ by 0.05 e or more.", "A Bader charge is not an oxidation state: in a salt it's usually smaller, and in an alloy it also counts how the atoms share the space.", "Our own script averages the atoms' charges, and gives any maximum of the density on a bond between two like atoms of a non-metal or metalloid to those atoms.", "Electrons between the atoms, as in an electride, count as an atom's unless the density has a maximum there.", "The values leave out spin–orbit coupling."], "values": {"mean_charges_e": {"Pd": 0.25, "Ta": 1.85, "Se": -0.42}, "charges_of_unlike_sites_e": {"Se1": -0.51, "Se2": -0.53, "Se3": -0.27}, "mean_basin_volumes_Å3": {"Pd": 15.6, "Ta": 12.5, "Se": 26.0}}, "structure": {"cell": {"a": 3.482, "b": 12.728, "c": 14.283}, "sites": [["Pd", "4a", 0, 0, 0], ["Ta", "4c", 0, 0.4939, 0.25], ["Se", "4c", 0, 0.8402, 0.25], ["Se", "8f", 0, 0.1021, 0.1493], ["Se", "8f", 0, 0.3915, 0.0826]], "relaxed_in": "r²SCAN+rVV10", "starting_structure": "a guess, made by putting other elements into a known structure and scaling its cell"}, "ground_state": {"method": "r²SCAN+rVV10", "program": "our DFT code", "energy_above_hull_meV_per_atom": 10, "magnetic_order": "none"}, "run_times": {"this_property": ["Our DFT code, r²SCAN+rVV10 single point with Bader charges (14 atoms, 324 k-points): 27 s on 16 vCPUs (Intel Xeon)."]}}